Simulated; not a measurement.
{"material": "Fm-3m Rh(111) on R-3m RbDyS₂(0001)", "family": "metals on semiconductors and insulators", "design": {"substrate": "RbDyS2", "film": "Rh", "fit": 1}, "method": "One abrupt interface between two stoichiometric slabs in vacuum, at 0 K, with the film strained to the substrate. Indices are on the axes of each space group's standard setting. Each crystal was relaxed beforehand in r²SCAN+rVV10 in VASP. The learned potential PET-MAD ranked its faces and endings, and with D3 chose the arrangement, and but for magnetic metals and some other magnets set the film's thinning and inner displacements and each slab's far face, which DFT holds as they are. r²SCAN+rVV10 in our DFT code (PAW, 480 eV, dipole correction) relaxed up to 6 Å on each side of the interface, and the same atoms of each slab alone, for up to three pairs of endings. The values are those of the pair with the highest work of separation less the cost of its two cuts, which is the potential's less what the bare slabs gain in DFT. Band edges are those of the unstrained bulk crystals in HSE06, plus any spin–orbit shift from r²SCAN in VASP, lined up by the atoms' potentials in each slab's middle, and followed to the interface along any field there.", "check_against_measurements": {"summary": "The barriers were compared with published measurements on 249 pairs, whatever face was measured and with a pair's two barriers related by its measured gap, and were 0.45 eV off for electrons and 0.53 for holes (root mean square), with the largest misses on wide gaps. Their differences between two substrates under one metal beat predicting none, though for electrons only narrowly without the gaps of over 5 eV, but those between two metals on one substrate didn't: they were 0.44 eV off against 0.38, though 70% of those measured at 0.2 eV or more had the right sign. The works were compared with those of 62 pairs, mostly from liquid drops on ceramics or glass and then raised by 28% (the median by which the solid metals' calculated surface energies exceed their liquids' measured surface tensions), and were 0.76 J/m² too high on average, most of all on nitrides, SiC and diamond, and their differences were worse than predicting none (1.04 against 0.54 J/m²). The dipole is unchecked. Where two metals' barriers were calculated to differ by 0.65 eV or more, the measured difference was typically a third of that, so a ranking of metals is the calculation's, and may not hold in real contacts. The 25 electron barriers that were calculated at 0.6 eV or less, with 1.5 eV or more for holes, were 0.5 eV too low on average. About a fifth of the library was added after this comparison: most of its magnets, ordered alloys and semimetals, every crystal of over 24 atoms, and those with Pr, Nd or a noble gas. Eleven electron barriers with those metals, seven of them Cr's, were then 0.77 eV off, or 0.43 without Cr on BN, which was 2.2 eV too low. Three more were stopped unfinished.", "properties": {"electron barrier": {"bar": "missed, with an error in a change of substrate of 0.63 eV, against a bar of 0.40 and 1.31 for predicting no change", "least_change_taken_as_resolved": "0.65 eV"}, "hole barrier": {"bar": "missed, with an error in a change of substrate of 0.80 eV, against a bar of 0.40 and 1.71 for predicting no change", "least_change_taken_as_resolved": "0.8 eV"}}, "failed": {"a barrier's change between two metals on one substrate": "an error of 0.44 eV, against a bar of 0.40 and 0.38 for predicting no change", "work of separation": "an error in a change of 1.04 J/m², against a bar of 0.45 and 0.54 for predicting no change"}}, "known_limit": "Against measurements of liquid metals on crystals with a gap, this method's works of separation did worse than predicting no change. They are those of ideal, clean faces, and can be many times the measured ones, above all on diamond, SiC and nitrides. Where our DFT code holds a lanthanide's 4f shell in the core, it uses pslibrary's PAW files with an added f projector. That projector was set by agreement with VASP, so a repeat in VASP isn't wholly independent.", "warnings": ["The 4f electrons of Dy are held in the core, as for a trivalent atom, by pslibrary's PAW files with an added f projector that was set by agreement with VASP.", "Nothing tests how far the two crystals would react in time, or whether this interface could be grown. Other faces, endings or oxygen contents can give very different values."], "caution": "Some of these results are doubtful; see the notes after them.", "substrate": {"formula": "RbDyS2", "space_group": "R-3m", "lattice_lengths_A": [4.041, 4.041, 22.827], "face": "(0001)", "cells_in_the_ending": 2, "outer_planes_before_relaxing": "Rb, S₂ at 2.3 Å", "on_the_relaxed_bare_face": "each element's outermost atom lies at a depth of 0.0 Å for Rb, 2.0 Å for S and 3.5 Å for Dy", "hse06_gap_eV": 3.14, "r2scan_rvv10_gap_without_spin_orbit_coupling_eV": 2.6, "spin_orbit_coupling_included": true, "bare_ionisation_energy_eV": 2.13, "bare_electron_affinity_eV": -1.01}, "film": {"formula": "Rh", "space_group": "Fm-3m", "lattice_lengths_A": [3.795, 3.795, 3.795], "face": "(111)", "cells_in_the_ending": 1, "outer_planes_before_relaxing": "Rh, Rh at 2.2 Å", "note": "The lattice lengths are the unstrained crystal's, and the bare levels the strained film's.", "bare_work_function_eV": 5.21}, "fit": "9 cells of Rh(111) on 4 of RbDyS₂(0001), with [1-10] along [1-210], in 56.6 Å² and 102 atoms; the film is strained by +0.4% and +0.4% in the plane and +0.0% along its normal", "values": {"electron_barrier_eV": 2.87, "hole_barrier_eV": 0.27, "work_of_separation_J_per_m2": 0.46, "shortest_distance_across_A": 3.28, "interface_dipole_eV": 3.35}, "standard_errors": {"electron_barrier_eV": 0.2, "hole_barrier_eV": 0.2, "interface_dipole_eV": 0.2}, "definitions": {"electron_barrier_eV": "The substrate's conduction edge less the Fermi level.", "hole_barrier_eV": "The Fermi level less the substrate's valence edge.", "work_of_separation_J_per_m2": "The energy to part the interface into two relaxed slabs, with the film still strained.", "shortest_distance_across_A": "The shortest distance between an atom of the substrate and one of the film.", "interface_dipole_eV": "How far joining raises the film's levels against the substrate's, from where a common vacuum level puts them.", "standard_errors": "Rough allowances for tied endings, a field in a slab, charge in r²SCAN's bands or a semimetal's gap on the k-mesh. They aren't statistical, and leave out the method's own error."}, "search": ["the learned potential PET-MAD, with D3's dispersion, relaxed 32 placings, and has a work of separation of 0.55 J/m² for this one", "RbDyS₂(0001) is made neutral by a partly filled outer plane, and ends, before relaxing and in 2 cells of its face, in Rb, S₂ at 2.3 Å", "the potential has no spin, and was given Y in place of Dy"], "other_endings": [], "bonding": "shortest distance across 3.28 Å (Rh–Rb, the film's atom first); contacts within 1.17 times their covalent radii and 0.7 Å of both atoms' shortest: Rh–Rb 7.1 per nm² at 3.28–3.86 Å", "structure": {"cell_A": [[-8.083, 0.0, 0.0], [4.041, -7.0, 0.0], [0.0, 0.0, 50.4]], "symbols": "Rb S S Dy Dy S S Rb Rb S S Dy Dy S S Rb Rb S S Dy Dy S S Rb Rb S S Dy Dy S S Rb Rb S S Dy Dy S S Rb Rb S S Dy Dy S S Rb Rh Rh Rh Rh Rh Rh Rh Rh Rh Rh Rh Rh Rh Rh Rh Rh Rh Rh Rh Rh Rh Rh Rh Rh Rh Rh Rh Rh Rh Rh Rh Rh Rh Rh Rh Rh Rh Rh Rh Rh Rh Rh Rh Rh Rh Rh Rh Rh Rh Rh Rh Rh Rh Rh", "substrate_atoms": 48, "positions_from_the_learned_potential_A": [[-2.05, -3.51, 7.03], [-4.04, -4.66, 9.1], [-2.03, -1.17, 9.08], [0.01, -2.33, 10.54], [-4.06, -2.34, 10.58], [-2.01, -3.49, 12.05], [2.0, -3.51, 12.05], [-2.02, -1.17, 14.36], [-4.04, -4.67, 14.36], [-4.04, -2.33, 16.69], [-0.0, -2.33, 16.69], [-0.0, -0.0, 18.16], [-2.02, -3.5, 18.16], [-2.02, -1.17, 19.64], [-4.04, -4.67, 19.64], [-0.0, -2.33, 21.97], [-4.04, -2.33, 21.97], [-2.04, -3.5, 24.19], [-4.03, -6.99, 24.2], [-4.06, -4.67, 25.76], [-2.01, -1.16, 25.72], [-0.01, -2.33, 27.15], [-4.04, -2.32, 27.17], [-2.02, -3.48, 29.35], [-4.07, -0.02, 7.03], [-6.06, -1.16, 9.1], [-0.01, -4.67, 9.08], [2.03, -5.83, 10.54], [-2.04, -5.84, 10.58], [0.01, -6.99, 12.05], [-0.02, -0.01, 12.05], [-0.0, -4.67, 14.36], [-6.06, -1.17, 14.36], [-2.02, -5.83, 16.69], [2.02, -5.83, 16.69], [2.02, -3.5, 18.16], [-4.04, -0.0, 18.16], [0.0, -4.67, 19.64], [-6.06, -1.17, 19.64], [2.02, -5.83, 21.97], [-2.02, -5.83, 21.97], [-4.06, -0.0, 24.19], [-6.05, -3.49, 24.2], [-6.08, -1.17, 25.76], [0.01, -4.66, 25.72], [2.01, -5.83, 27.15], [-2.01, -5.82, 27.17], [0.02, -6.97, 29.36], [-2.09, -6.96, 43.37], [-7.48, -0.74, 41.24], [-6.13, -1.51, 39.08], [-2.09, -6.96, 36.88], [-7.48, -0.73, 34.71], [-6.13, -1.51, 32.57], [3.3, -6.96, 43.37], [-2.09, -0.74, 41.24], [-0.75, -1.51, 39.08], [3.29, -6.96, 36.88], [-2.09, -0.73, 34.71], [-0.75, -1.51, 32.58], [0.6, -6.96, 43.37], [-4.79, -0.74, 41.24], [-3.44, -1.51, 39.08], [0.6, -6.95, 36.88], [-4.79, -0.74, 34.72], [-3.44, -1.52, 32.6], [-3.44, -4.62, 43.37], [-4.79, -5.4, 41.24], [-3.44, -6.18, 39.08], [-3.44, -4.62, 36.88], [-4.79, -5.4, 34.71], [-3.44, -6.18, 32.57], [1.95, -4.62, 43.37], [0.6, -5.4, 41.24], [1.95, -6.18, 39.08], [1.95, -4.62, 36.88], [0.6, -5.4, 34.71], [1.95, -6.18, 32.58], [-0.74, -4.62, 43.37], [-2.09, -5.4, 41.24], [-0.75, -6.18, 39.08], [-0.74, -4.62, 36.88], [-2.1, -5.4, 34.72], [-0.75, -6.17, 32.6], [-4.79, -2.29, 43.37], [-6.14, -3.07, 41.24], [-4.79, -3.84, 39.08], [-4.79, -2.29, 36.88], [-6.13, -3.07, 34.71], [-4.79, -3.84, 32.57], [0.6, -2.29, 43.37], [-0.75, -3.07, 41.24], [0.6, -3.84, 39.08], [0.6, -2.29, 36.88], [-0.74, -3.06, 34.72], [0.6, -3.85, 32.58], [-2.09, -2.29, 43.37], [-3.44, -3.07, 41.24], [-2.09, -3.84, 39.08], [-2.09, -2.29, 36.88], [-3.44, -3.07, 34.72], [-2.09, -3.85, 32.61]], "relaxed_positions_A": [[-2.05, -3.51, 7.03], [-4.04, -4.66, 9.1], [-2.03, -1.17, 9.08], [0.01, -2.33, 10.54], [-4.06, -2.34, 10.58], [-2.01, -3.49, 12.05], [2.0, -3.51, 12.05], [-2.02, -1.17, 14.36], [-4.04, -4.67, 14.36], [-4.04, -2.33, 16.69], [0.0, -2.33, 16.69], [0.0, 0.0, 18.16], [-2.02, -3.5, 18.16], [-2.02, -1.17, 19.64], [-4.04, -4.67, 19.64], [0.0, -2.33, 21.97], [-4.04, -2.33, 21.97], [-2.03, -3.51, 24.27], [-4.03, -6.99, 24.27], [-4.06, -4.67, 25.79], [-2.01, -1.16, 25.74], [-0.02, -2.34, 27.18], [-4.04, -2.32, 27.19], [-2.03, -3.49, 29.37], [-4.07, -0.02, 7.03], [-6.06, -1.16, 9.1], [-0.01, -4.67, 9.08], [2.03, -5.83, 10.54], [-2.04, -5.84, 10.58], [0.01, -6.99, 12.05], [-0.02, -0.01, 12.05], [0.0, -4.67, 14.36], [-6.06, -1.17, 14.36], [-2.02, -5.83, 16.69], [2.02, -5.83, 16.69], [2.02, -3.5, 18.16], [-4.04, 0.0, 18.16], [0.0, -4.67, 19.64], [-6.06, -1.17, 19.64], [2.02, -5.83, 21.97], [-2.02, -5.83, 21.97], [-4.05, -0.01, 24.27], [-6.05, -3.49, 24.27], [-6.08, -1.17, 25.79], [0.01, -4.66, 25.75], [2.0, -5.84, 27.18], [-2.02, -5.82, 27.19], [0.0, -6.99, 29.37], [-2.09, -6.96, 43.41], [-7.48, -0.74, 41.27], [-6.13, -1.51, 39.11], [-2.11, -6.95, 36.92], [-7.47, -0.74, 34.74], [-6.13, -1.51, 32.6], [3.3, -6.96, 43.41], [-2.09, -0.74, 41.27], [-0.74, -1.51, 39.11], [3.28, -6.95, 36.91], [-2.09, -0.74, 34.74], [-0.74, -1.51, 32.6], [0.6, -6.96, 43.41], [-4.79, -0.74, 41.27], [-3.44, -1.51, 39.11], [0.59, -6.95, 36.91], [-4.78, -0.74, 34.75], [-3.44, -1.52, 32.61], [-3.44, -4.63, 43.41], [-4.79, -5.41, 41.27], [-3.44, -6.18, 39.11], [-3.45, -4.62, 36.92], [-4.78, -5.4, 34.74], [-3.44, -6.18, 32.6], [1.95, -4.63, 43.41], [0.6, -5.41, 41.27], [1.95, -6.18, 39.11], [1.94, -4.62, 36.91], [0.61, -5.4, 34.74], [1.95, -6.18, 32.6], [-0.74, -4.63, 43.41], [-2.09, -5.41, 41.27], [-0.74, -6.18, 39.11], [-0.76, -4.62, 36.91], [-2.09, -5.41, 34.75], [-0.75, -6.18, 32.62], [-4.78, -2.29, 43.41], [-6.13, -3.07, 41.27], [-4.79, -3.85, 39.11], [-4.8, -2.28, 36.92], [-6.13, -3.07, 34.74], [-4.78, -3.85, 32.6], [0.6, -2.29, 43.41], [-0.75, -3.07, 41.27], [0.6, -3.85, 39.11], [0.59, -2.28, 36.91], [-0.74, -3.07, 34.75], [0.6, -3.85, 32.6], [-2.09, -2.29, 43.41], [-3.44, -3.07, 41.27], [-2.09, -3.85, 39.11], [-2.1, -2.28, 36.91], [-3.44, -3.07, 34.75], [-2.09, -3.85, 32.63]], "largest_force_eV_per_A": 0.012}, "notes_on_the_results": {"warnings": ["Alone, the slab of RbDyS₂ has states deep in its gap, as a face that isn't fully reconstructed does. Its bare levels, the dipole and the work may therefore be far from a real surface's, and so may the line-up where the crystals hardly bond.", "The Fermi level has reached r²SCAN's own valence band, whose carriers hold it back, so the barriers are less sure. The edges are read just behind the relaxed atoms."]}, "run_times": ["structure search with the learned potential PET-MAD and D3 (102 atoms): 96 s on 16 vCPUs (Intel Xeon).", "r²SCAN+rVV10 potentials and edges of a bulk crystal in our DFT code (4 atoms): 4 s on 16 vCPUs (AMD EPYC).", "HSE06 band edges of a bulk crystal in our DFT code (4 atoms): 16 s on 16 vCPUs (AMD EPYC).", "r²SCAN+rVV10 relaxation of a slab in our DFT code, 3 runs (48 to 102 atoms): 43 to 312 s each on 16 vCPUs (AMD EPYC, Intel Xeon).", "r²SCAN+rVV10 single point of a slab in our DFT code (102 atoms): 243 s on 60 vCPUs (AMD EPYC).", "r²SCAN+rVV10 single point of a slab in our DFT code, 2 runs (48 to 54 atoms): 92 to 138 s each on 16 vCPUs (AMD EPYC, Intel Xeon)."]}